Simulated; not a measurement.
{"formula": "CmCoH6", "space_group": "R-3m", "property": "effective masses", "method": {"name": "r²SCAN without spin–orbit coupling or phonons, as the bare bands' conductivity masses, averaged over each edge's carriers at 300 K", "program": "The DFT code and BoltzTraP2 26.3.1", "known_error": "We have no test on magnets or on f bands, whose masses depend strongly on the functional."}, "notes": ["A carrier's mass is the harmonic mean over directions.", "The distance to the next band is the least at one k-point, among the states within 0.1 eV of the edge.", "A density-of-states mass is that of one band with both spins which would hold as many carriers.", "Spin–orbit coupling splits a degenerate valence top, and can make the holes' density-of-states mass lighter.", "The moments are held in their order, which a real crystal may have lost at 300 K. Another order, even of nearly the same energy, can halve or double a heavy mass.", "In reality an actinide's 5f bands are much changed by spin–orbit coupling and by correlation, which are left out, so the figures for any edge that is made of them are only a rough guide.", "Coordinates of k are in the reciprocal axes of the conventional cell.", "The remaining notes are on the crystal's structure and ground state.", "Nearly all the compounds of Cm from which the hull is built are copies of like elements' compounds, so a missing competing phase is likelier than usual.", "The gap in r²SCAN is typically 20 to 30% too narrow, by our tests.", "With spin–orbit coupling a gap in r²SCAN is usually too narrow, so it needn't be nearer the real one than the gap without.", "r²SCAN can choose the wrong magnetic order, or give one to a crystal that really has none."], "caution": "The crystal's structure or ground state is in some doubt; see the notes after the results.", "structure": {"cell": {"a": 4.378, "c": 11.18}, "sites": [["Cm", "3a", 0, 0, 0], ["Co", "3b", 0, 0, 0.5], ["H", "18h", 0.1671, 0.8329, 0.241]], "relaxed_in": "r²SCAN", "starting_structure": "a guess, made by putting other elements into another crystal's structure, with its cell estimated from like compounds, by learned potentials and a fit to DFT's volumes"}, "values": {"electron_mass_mₑ": 0.55, "electron_masses_by_direction_mₑ": {"in the ab plane": 0.56, "along c": 0.53}, "electron_density_of_states_mass_mₑ": 1.1, "effective_density_of_conduction_states_at_300_K_per_cm3": 3e+19, "conduction_bottom_at": "zone-boundary point k = (0, 0.5, 1)", "distance_to_the_next_conduction_band_of_its_spin_eV": 2.97, "distance_to_the_conduction_bottom_of_the_other_spin_eV": 0.4, "hole_mass_mₑ": 0.38, "hole_masses_by_direction_mₑ": {"in the ab plane": 0.4, "along c": 0.35}, "hole_density_of_states_mass_mₑ": 0.38, "effective_density_of_valence_states_at_300_K_per_cm3": 5.9e+18, "valence_top_at": "Γ", "distance_to_the_next_valence_band_of_its_spin_eV": 0.0, "distance_to_the_valence_top_of_the_other_spin_eV": 0.81}, "ground_state": {"method": "r²SCAN", "program": "dft", "energy_above_hull_meV_per_atom": 0, "magnetic_order": "ferromagnetic", "kind_of_order_is_decided_in_this_method": false}, "notes_on_the_results": {"notes": ["Two bands of one spin meet at the valence top, to within 5 meV.", "The remaining notes are on the crystal's structure and ground state.", "The magnetic order is undecided, since the lowest states are too close to rank with confidence.", "The gap depends on the order: in r²SCAN and on the same k-points, another state, with opposed spins and no net moment, has a gap that is 0.67 eV wider."]}, "run_times": {"this_property": ["r²SCAN single point with band energies (8 atoms, 700 k-points, bands at 111 k-points, spin-polarised): 63 s on 4 vCPUs (Intel Xeon).", "r²SCAN single point with band energies, 4 runs (8 atoms, 700 k-points, spin-polarised): from 11 s to 20 s (both of those: bands at 320 k-points) on 16 vCPUs (Intel Xeon), summing to 58 s.", "BoltzTraP2, band interpolation and Boltzmann transport (8 atoms, 4 bands, 577 irreducible k-points): 12 s on 4 vCPUs (AMD EPYC).", "Together these used 20 vCPU-minutes."]}}